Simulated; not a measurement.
{"material": "Fd-3m ZrW₂(111) on P6₃/mmc BN(0001)", "family": "metals on semiconductors and insulators", "design": {"substrate": "BN", "film": "ZrW2", "fit": 1}, "method": "One abrupt interface between two stoichiometric slabs in vacuum, at 0 K, with the film strained to the substrate. Indices are on the axes of each space group's standard setting. Each crystal was relaxed beforehand in r²SCAN+rVV10 in VASP. The learned potential PET-MAD ranked its faces and endings, and with D3 chose the arrangement, and but for magnetic metals and some other magnets set the film's thinning and inner displacements and each slab's far face, which DFT holds as they are. r²SCAN+rVV10 in our DFT code (PAW, 480 eV, dipole correction) relaxed up to 6 Å on each side of the interface, and the same atoms of each slab alone, for up to three pairs of endings. The values are those of the pair with the highest work of separation less the cost of its two cuts, which is the potential's less what the bare slabs gain in DFT. Band edges are those of the unstrained bulk crystals in HSE06, plus any spin–orbit shift from r²SCAN in VASP, lined up by the atoms' potentials in each slab's middle, and followed to the interface along any field there.", "check_against_measurements": {"summary": "The barriers were compared with published measurements on 249 pairs, whatever face was measured and with a pair's two barriers related by its measured gap, and were 0.45 eV off for electrons and 0.53 for holes (root mean square), with the largest misses on wide gaps. Their differences between two substrates under one metal beat predicting none, though for electrons only narrowly without the gaps of over 5 eV, but those between two metals on one substrate didn't: they were 0.44 eV off against 0.38, though 70% of those measured at 0.2 eV or more had the right sign. The works were compared with those of 62 pairs, mostly from liquid drops on ceramics or glass and then raised by 28% (the median by which the solid metals' calculated surface energies exceed their liquids' measured surface tensions), and were 0.76 J/m² too high on average, most of all on nitrides, SiC and diamond, and their differences were worse than predicting none (1.04 against 0.54 J/m²). The dipole is unchecked. Where two metals' barriers were calculated to differ by 0.65 eV or more, the measured difference was typically a third of that, so a ranking of metals is the calculation's, and may not hold in real contacts. The 25 electron barriers that were calculated at 0.6 eV or less, with 1.5 eV or more for holes, were 0.5 eV too low on average. About a fifth of the library was added after this comparison: most of its magnets, ordered alloys and semimetals, every crystal of over 24 atoms, and those with Pr, Nd or a noble gas. Eleven electron barriers with those metals, seven of them Cr's, were then 0.77 eV off, or 0.43 without Cr on BN, which was 2.2 eV too low. Three more were stopped unfinished.", "properties": {"electron barrier": {"bar": "missed, with an error in a change of substrate of 0.63 eV, against a bar of 0.40 and 1.31 for predicting no change", "least_change_taken_as_resolved": "0.65 eV"}, "hole barrier": {"bar": "missed, with an error in a change of substrate of 0.80 eV, against a bar of 0.40 and 1.71 for predicting no change", "least_change_taken_as_resolved": "0.8 eV"}}, "failed": {"a barrier's change between two metals on one substrate": "an error of 0.44 eV, against a bar of 0.40 and 0.38 for predicting no change", "work of separation": "an error in a change of 1.04 J/m², against a bar of 0.45 and 0.54 for predicting no change"}}, "known_limit": "Against measurements of liquid metals on crystals with a gap, this method's works of separation did worse than predicting no change. They are those of ideal, clean faces, and can be many times the measured ones, above all on diamond, SiC and nitrides.", "warnings": ["Nothing tests how far the two crystals would react in time, or whether this interface could be grown. Other faces, endings or oxygen contents can give very different values."], "substrate": {"formula": "BN", "space_group": "P6_3/mmc", "lattice_lengths_A": [2.502, 2.502, 6.471], "face": "(0001)", "cells_in_the_ending": 1, "outer_planes_before_relaxing": "BN, BN at 3.2 Å", "on_the_relaxed_bare_face": "each element's outermost atom lies at a depth of 0.0 Å for B and 0.0 Å for N", "hse06_gap_eV": 5.52, "r2scan_rvv10_gap_without_spin_orbit_coupling_eV": 4.72, "spin_orbit_coupling_included": false, "bare_ionisation_energy_eV": 6.59, "bare_electron_affinity_eV": 1.07}, "film": {"formula": "ZrW2", "space_group": "Fd-3m", "lattice_lengths_A": [7.607, 7.607, 7.607], "face": "(111)", "cells_in_the_ending": 1, "outer_planes_before_relaxing": "Zr, W at 0.5 Å, Zr at 1.1 Å, W₃ at 2.7 Å", "on_the_relaxed_bare_face": "each element's outermost atom lies at a depth of 0.0 Å for Zr and 0.5 Å for W", "note": "The lattice lengths are the unstrained crystal's, and the bare levels the strained film's.", "bare_work_function_eV": 3.71}, "fit": "3 cells of ZrW₂(111) on 13 of BN(0001), with [11-2] along [7-5-20], in 70.5 Å² and 210 atoms; the film is strained by −3.2% and −3.2% in the plane and +2.3% along its normal", "values": {"electron_barrier_eV": 2.04, "hole_barrier_eV": 3.48, "work_of_separation_J_per_m2": 0.65, "shortest_distance_across_A": 2.41, "interface_dipole_eV": 0.6}, "standard_errors": {}, "definitions": {"electron_barrier_eV": "The substrate's conduction edge less the Fermi level.", "hole_barrier_eV": "The Fermi level less the substrate's valence edge.", "work_of_separation_J_per_m2": "The energy to part the interface into two relaxed slabs, with the film still strained.", "shortest_distance_across_A": "The shortest distance between an atom of the substrate and one of the film.", "interface_dipole_eV": "How far joining raises the film's levels against the substrate's, from where a common vacuum level puts them."}, "search": ["the learned potential PET-MAD, with D3's dispersion, relaxed 48 placings of 3 pairs of endings, and has a work of separation of 0.56 J/m² for this one", "BN ends, before relaxing and in one cell of its face, in BN, BN at 3.2 Å", "ZrW₂ ends, before relaxing and in one cell of its face, in Zr, W at 0.5 Å, Zr at 1.1 Å, W₃ at 2.7 Å"], "other_endings": ["in the same DFT with ZrW₂ ending in W₃, Zr at 1.6 Å, W at 2.2 Å, Zr at 2.7 Å, which ranks 0.20 J/m² behind: electron barrier 2.18 eV, hole barrier 3.34 eV, dipole +2.03 eV and work of separation 0.43 J/m², with a bare work function of 5.28 eV for ZrW₂ and W–N nearest across (its joined cell's furthest atom, of B, moved 0.84 Å)", "in the same DFT with ZrW₂ ending in Zr, W₃ at 1.6 Å, which ranks 0.35 J/m² behind: electron barrier 1.06 eV, hole barrier 4.46 eV, dipole +0.59 eV and work of separation 0.59 J/m², with a bare work function of 2.72 eV for ZrW₂ and Zr–N nearest across (its joined cell's furthest atom, of Zr, moved 0.18 Å)"], "bonding": "shortest distance across 2.41 Å (Zr–N, the film's atom first); contacts within 1.17 times their covalent radii and 0.7 Å of both atoms' shortest: Zr–N 9.9 per nm² at 2.41–2.76 Å, Zr–B 21.3 per nm² at 2.49–2.97 Å, W–N 4.3 per nm² at 2.50–2.53 Å, W–B 8.5 per nm² at 2.63–2.70 Å", "structure": {"cell_A": [[-2.502, 8.668, 0.0], [-6.256, -6.501, 0.0], [0.0, 0.0, 44.8]], "symbols": "B N B N B N B N B N B N B N B N B N B N B N B N B N B N B N B N B N B N B N B N B N B N B N B N B N B N B N B N B N B N B N B N B N B N B N B N B N B N B N B N B N B N B N B N B N B N B N B N B N B N B N B N B N B N B N B N B N B N B N B N B N B N B N B N B N B N B N B N B N B N B N B N B N B N B N B N B N B N W W W Zr W Zr W W W Zr W Zr W W W Zr W Zr W W W Zr W Zr W W W Zr W Zr W W W Zr W Zr W W W Zr W Zr W W W Zr W Zr W W W Zr W Zr", "substrate_atoms": 156, "positions_from_the_learned_potential_A": [[-4.99, -2.89, 7.23], [-3.74, -3.61, 7.23], [-3.76, -3.62, 10.56], [-5.01, -2.9, 10.56], [-5.0, -2.89, 13.92], [-3.75, -3.61, 13.92], [-3.75, -3.61, 17.16], [-5.0, -2.89, 17.16], [-5.03, -2.91, 20.49], [-3.78, -3.64, 20.49], [-3.85, -3.7, 23.7], [-5.12, -3.01, 23.67], [-6.24, -0.72, 7.23], [-4.99, -1.44, 7.23], [-5.01, -1.45, 10.56], [-6.27, -0.73, 10.56], [-6.26, -0.72, 13.92], [-5.0, -1.44, 13.92], [-5.0, -1.44, 17.16], [-6.26, -0.72, 17.16], [-6.28, -0.75, 20.47], [-5.03, -1.47, 20.48], [-5.15, -1.54, 23.88], [-6.36, -0.81, 23.51], [-7.49, 1.44, 7.23], [-6.24, 0.72, 7.23], [-6.27, 0.71, 10.56], [-7.52, 1.44, 10.56], [-7.51, 1.44, 13.92], [-6.26, 0.72, 13.92], [-6.26, 0.72, 17.16], [-7.51, 1.44, 17.16], [-7.53, 1.42, 20.47], [-6.28, 0.7, 20.47], [-6.35, 0.63, 23.57], [-7.6, 1.35, 23.51], [-3.74, -0.72, 7.23], [-2.49, -1.44, 7.23], [-2.51, -1.45, 10.56], [-3.76, -0.73, 10.56], [-3.75, -0.72, 13.92], [-2.5, -1.44, 13.92], [-2.5, -1.44, 17.16], [-3.75, -0.72, 17.16], [-3.78, -0.75, 20.5], [-2.53, -1.47, 20.5], [-2.65, -1.52, 23.74], [-3.89, -0.83, 24.04], [-4.99, 1.44, 7.23], [-3.74, 0.72, 7.23], [-3.76, 0.71, 10.56], [-5.01, 1.44, 10.56], [-5.0, 1.44, 13.92], [-3.75, 0.72, 13.92], [-3.75, 0.72, 17.16], [-5.0, 1.44, 17.16], [-5.03, 1.42, 20.5], [-3.78, 0.7, 20.53], [-3.9, 0.65, 24.33], [-5.11, 1.38, 23.8], [-6.24, 3.61, 7.23], [-4.99, 2.89, 7.23], [-5.01, 2.88, 10.56], [-6.27, 3.6, 10.56], [-6.26, 3.61, 13.92], [-5.0, 2.89, 13.92], [-5.0, 2.89, 17.16], [-6.26, 3.61, 17.16], [-6.28, 3.59, 20.49], [-5.03, 2.87, 20.51], [-5.07, 2.83, 23.73], [-6.33, 3.53, 23.66], [-2.49, 1.44, 7.23], [-1.23, 0.72, 7.23], [-1.26, 0.71, 10.56], [-2.51, 1.44, 10.56], [-2.5, 1.44, 13.92], [-1.25, 0.72, 13.92], [-1.25, 0.72, 17.16], [-2.5, 1.44, 17.16], [-2.53, 1.42, 20.53], [-1.28, 0.7, 20.52], [-1.34, 0.59, 24.33], [-2.6, 1.36, 24.3], [-3.74, 3.61, 7.23], [-2.49, 2.89, 7.23], [-2.51, 2.88, 10.56], [-3.76, 3.6, 10.56], [-3.75, 3.61, 13.92], [-2.5, 2.89, 13.92], [-2.5, 2.89, 17.16], [-3.75, 3.61, 17.16], [-3.78, 3.59, 20.5], [-2.53, 2.87, 20.52], [-2.57, 2.84, 24.33], [-3.85, 3.56, 24.05], [-4.99, 5.78, 7.23], [-3.74, 5.06, 7.23], [-3.76, 5.05, 10.56], [-5.01, 5.77, 10.56], [-5.0, 5.78, 13.92], [-3.75, 5.06, 13.92], [-3.75, 5.06, 17.16], [-5.0, 5.78, 17.16], [-5.03, 5.75, 20.49], [-3.78, 5.04, 20.48], [-3.84, 5.01, 23.9], [-5.12, 5.71, 23.68], [-6.24, -5.06, 7.23], [-7.49, 2.89, 7.23], [-7.52, 2.88, 10.56], [-6.27, -5.07, 10.56], [-6.26, -5.06, 13.92], [-7.51, 2.89, 13.92], [-7.51, 2.89, 17.16], [-6.26, -5.06, 17.16], [-6.28, -5.08, 20.5], [-7.53, 2.86, 20.48], [-7.58, 2.77, 23.87], [-6.32, -5.17, 24.04], [-1.23, 3.61, 7.23], [-6.24, -3.61, 7.23], [-6.27, -3.62, 10.56], [-1.26, 3.6, 10.56], [-1.25, 3.61, 13.92], [-6.26, -3.61, 13.92], [-6.26, -3.61, 17.16], [-1.25, 3.61, 17.16], [-1.28, 3.59, 20.49], [-6.28, -3.64, 20.5], [-6.35, -3.75, 23.74], [-1.32, 3.52, 23.8], [-2.49, 5.78, 7.23], [-7.49, -1.44, 7.23], [-7.52, -1.45, 10.56], [-2.51, 5.77, 10.56], [-2.5, 5.78, 13.92], [-7.51, -1.44, 13.92], [-7.51, -1.44, 17.16], [-2.5, 5.78, 17.16], [-2.53, 5.76, 20.46], [-7.53, -1.47, 20.46], [-7.61, -1.53, 23.58], [-2.6, 5.69, 23.52], [-1.23, -0.72, 7.23], [-2.49, 7.22, 7.23], [-2.51, 7.21, 10.56], [-1.26, -0.73, 10.56], [-1.25, -0.72, 13.92], [-2.5, 7.22, 13.92], [-2.5, 7.22, 17.16], [-1.25, -0.72, 17.16], [-1.27, -0.74, 20.49], [-2.53, 7.2, 20.47], [-2.6, 7.13, 23.57], [-1.37, -0.83, 23.8], [-4.9, -4.82, 37.57], [-4.27, -2.26, 37.57], [-4.87, 4.59, 37.57], [-1.76, -1.55, 36.03], [-3.85, -3.71, 35.39], [-5.94, -5.88, 34.85], [-2.81, -2.63, 33.17], [-5.93, 3.51, 33.17], [-2.81, 6.76, 33.17], [-5.94, -5.88, 31.48], [-1.77, -1.54, 30.93], [-3.85, -3.71, 30.37], [-0.73, -0.45, 28.67], [-3.84, 5.66, 28.7], [-3.22, -1.17, 28.65], [-3.85, -3.71, 27.12], [-3.5, 4.12, 26.35], [-1.65, -1.65, 26.06], [-2.39, 5.3, 37.57], [-8.03, 1.35, 37.57], [-6.12, -0.46, 37.57], [-5.52, 2.06, 36.03], [-7.6, -0.1, 35.39], [-3.43, 4.23, 34.85], [-6.56, 0.98, 33.17], [-7.18, -1.55, 33.17], [-4.06, 1.71, 33.17], [-3.43, 4.24, 31.48], [-5.51, 2.07, 30.93], [-7.6, -0.1, 30.38], [-4.46, 3.14, 28.65], [-5.09, 0.63, 28.67], [-7.0, 2.43, 28.71], [-7.59, -0.1, 27.16], [-4.55, -0.82, 26.35], [-5.65, 2.03, 26.07], [-3.64, 0.24, 37.57], [-3.02, 2.8, 37.57], [-1.12, 0.98, 37.57], [-6.77, -2.99, 36.03], [-2.6, 1.34, 35.39], [-4.68, -0.82, 34.85], [-1.56, 2.43, 33.17], [-2.18, -0.1, 33.17], [-5.31, -3.35, 33.17], [-4.69, -0.82, 31.48], [-6.77, -3.0, 30.93], [-2.6, 1.34, 30.33], [-5.71, -1.89, 28.71], [-6.36, -4.44, 28.65], [-1.97, 3.87, 28.67], [-2.59, 1.35, 26.8], [-5.99, -5.76, 26.35], [-6.73, -2.83, 26.07]], "relaxed_positions_A": [[-4.99, -2.89, 7.23], [-3.74, -3.61, 7.23], [-3.76, -3.62, 10.56], [-5.01, -2.9, 10.56], [-5.0, -2.89, 13.92], [-3.75, -3.61, 13.92], [-3.75, -3.61, 17.16], [-5.0, -2.89, 17.16], [-5.04, -2.93, 20.44], [-3.79, -3.65, 20.44], [-3.83, -3.69, 23.72], [-5.1, -3.0, 23.68], [-6.24, -0.72, 7.23], [-4.99, -1.44, 7.23], [-5.01, -1.45, 10.56], [-6.27, -0.73, 10.56], [-6.26, -0.72, 13.92], [-5.0, -1.44, 13.92], [-5.0, -1.44, 17.16], [-6.26, -0.72, 17.16], [-6.3, -0.76, 20.42], [-5.04, -1.48, 20.43], [-5.13, -1.53, 23.86], [-6.34, -0.8, 23.46], [-7.49, 1.44, 7.23], [-6.24, 0.72, 7.23], [-6.27, 0.71, 10.56], [-7.52, 1.44, 10.56], [-7.51, 1.44, 13.92], [-6.26, 0.72, 13.92], [-6.26, 0.72, 17.16], [-7.51, 1.44, 17.16], [-7.55, 1.41, 20.42], [-6.29, 0.69, 20.42], [-6.33, 0.64, 23.5], [-7.57, 1.37, 23.45], [-3.74, -0.72, 7.23], [-2.49, -1.44, 7.23], [-2.51, -1.45, 10.56], [-3.76, -0.73, 10.56], [-3.75, -0.72, 13.92], [-2.5, -1.44, 13.92], [-2.5, -1.44, 17.16], [-3.75, -0.72, 17.16], [-3.79, -0.76, 20.44], [-2.54, -1.48, 20.45], [-2.62, -1.5, 23.64], [-3.86, -0.81, 23.96], [-4.99, 1.44, 7.23], [-3.74, 0.72, 7.23], [-3.76, 0.71, 10.56], [-5.01, 1.44, 10.56], [-5.0, 1.44, 13.92], [-3.75, 0.72, 13.92], [-3.75, 0.72, 17.16], [-5.0, 1.44, 17.16], [-5.04, 1.41, 20.44], [-3.79, 0.69, 20.46], [-3.87, 0.66, 24.22], [-5.08, 1.39, 23.72], [-6.24, 3.61, 7.23], [-4.99, 2.89, 7.23], [-5.01, 2.88, 10.56], [-6.27, 3.6, 10.56], [-6.26, 3.61, 13.92], [-5.0, 2.89, 13.92], [-5.0, 2.89, 17.16], [-6.26, 3.61, 17.16], [-6.3, 3.58, 20.44], [-5.04, 2.85, 20.45], [-5.04, 2.84, 23.64], [-6.3, 3.53, 23.68], [-2.49, 1.44, 7.23], [-1.23, 0.72, 7.23], [-1.26, 0.71, 10.56], [-2.51, 1.44, 10.56], [-2.5, 1.44, 13.92], [-1.25, 0.72, 13.92], [-1.25, 0.72, 17.16], [-2.5, 1.44, 17.16], [-2.54, 1.41, 20.46], [-1.29, 0.69, 20.46], [-1.32, 0.61, 24.22], [-2.58, 1.37, 24.23], [-3.74, 3.61, 7.23], [-2.49, 2.89, 7.23], [-2.51, 2.88, 10.56], [-3.76, 3.6, 10.56], [-3.75, 3.61, 13.92], [-2.5, 2.89, 13.92], [-2.5, 2.89, 17.16], [-3.75, 3.61, 17.16], [-3.79, 3.58, 20.44], [-2.54, 2.85, 20.45], [-2.55, 2.84, 24.23], [-3.83, 3.56, 23.98], [-4.99, 5.78, 7.23], [-3.74, 5.06, 7.23], [-3.76, 5.05, 10.56], [-5.01, 5.77, 10.56], [-5.0, 5.78, 13.92], [-3.75, 5.06, 13.92], [-3.75, 5.06, 17.16], [-5.0, 5.78, 17.16], [-5.04, 5.74, 20.44], [-3.79, 5.02, 20.42], [-3.82, 5.03, 23.89], [-5.1, 5.73, 23.7], [-6.24, -5.06, 7.23], [-7.49, 2.89, 7.23], [-7.52, 2.88, 10.56], [-6.27, -5.07, 10.56], [-6.26, -5.06, 13.92], [-7.51, 2.89, 13.92], [-7.51, 2.89, 17.16], [-6.26, -5.06, 17.16], [-6.3, -5.09, 20.44], [-7.55, 2.85, 20.43], [-7.55, 2.78, 23.83], [-6.31, -5.15, 23.97], [-1.23, 3.61, 7.23], [-6.24, -3.61, 7.23], [-6.27, -3.62, 10.56], [-1.26, 3.6, 10.56], [-1.25, 3.61, 13.92], [-6.26, -3.61, 13.92], [-6.26, -3.61, 17.16], [-1.25, 3.61, 17.16], [-1.29, 3.58, 20.43], [-6.3, -3.65, 20.44], [-6.33, -3.74, 23.63], [-1.31, 3.52, 23.72], [-2.49, 5.78, 7.23], [-7.49, -1.44, 7.23], [-7.52, -1.45, 10.56], [-2.51, 5.77, 10.56], [-2.5, 5.78, 13.92], [-7.51, -1.44, 13.92], [-7.51, -1.44, 17.16], [-2.5, 5.78, 17.16], [-2.54, 5.74, 20.42], [-7.55, -1.48, 20.41], [-7.59, -1.52, 23.5], [-2.58, 5.71, 23.47], [-1.23, -0.72, 7.23], [-2.49, 7.22, 7.23], [-2.51, 7.21, 10.56], [-1.26, -0.73, 10.56], [-1.25, -0.72, 13.92], [-2.5, 7.22, 13.92], [-2.5, 7.22, 17.16], [-1.25, -0.72, 17.16], [-1.29, -0.76, 20.44], [-2.54, 7.19, 20.41], [-2.57, 7.15, 23.5], [-1.35, -0.81, 23.72], [-4.87, -4.8, 37.54], [-4.25, -2.24, 37.54], [-4.84, 4.61, 37.54], [-1.74, -1.53, 36.0], [-3.82, -3.7, 35.37], [-5.91, -5.86, 34.83], [-2.78, -2.61, 33.14], [-5.91, 3.53, 33.14], [-2.78, 6.78, 33.14], [-5.91, -5.86, 31.46], [-1.75, -1.52, 30.89], [-3.83, -3.69, 30.34], [-0.71, -0.44, 28.61], [-3.83, 5.69, 28.65], [-3.21, -1.15, 28.63], [-3.83, -3.69, 27.12], [-3.41, 4.22, 26.36], [-1.73, -1.64, 25.96], [-2.37, 5.31, 37.54], [-8.0, 1.37, 37.54], [-6.1, -0.45, 37.54], [-5.49, 2.08, 36.0], [-7.58, -0.08, 35.37], [-3.41, 4.25, 34.83], [-6.53, 1.0, 33.14], [-7.16, -1.53, 33.14], [-4.03, 1.72, 33.14], [-3.41, 4.25, 31.46], [-5.49, 2.08, 30.89], [-7.58, -0.08, 30.33], [-4.45, 3.17, 28.63], [-5.09, 0.65, 28.62], [-6.97, 2.45, 28.65], [-7.59, -0.08, 27.05], [-4.65, -0.77, 26.37], [-5.61, 2.14, 25.95], [-3.62, 0.26, 37.54], [-3.0, 2.82, 37.54], [-1.09, 1.0, 37.54], [-6.74, -2.97, 36.0], [-2.57, 1.36, 35.37], [-4.66, -0.81, 34.83], [-1.53, 2.45, 33.14], [-2.15, -0.09, 33.14], [-5.28, -3.33, 33.14], [-4.66, -0.8, 31.46], [-6.75, -2.97, 30.88], [-2.58, 1.36, 30.29], [-5.7, -1.88, 28.65], [-6.34, -4.42, 28.63], [-1.94, 3.88, 28.61], [-2.58, 1.37, 26.8], [-5.96, -5.83, 26.37], [-6.66, -2.9, 25.95]], "largest_force_eV_per_A": 0.044}, "run_times": ["structure search with the learned potential PET-MAD and D3 (210 atoms): 894 s on 16 vCPUs (AMD EPYC).", "r²SCAN+rVV10 potentials and edges of a bulk crystal in our DFT code (4 atoms): 3 s on 16 vCPUs (AMD EPYC).", "HSE06 band edges of a bulk crystal in our DFT code (4 atoms): 4 s on 16 vCPUs (AMD EPYC).", "r²SCAN+rVV10 relaxation of a slab in our DFT code, 7 runs (54 to 210 atoms): 48 to 814 s each on 16 vCPUs (AMD EPYC, Intel Xeon).", "r²SCAN+rVV10 single point of a slab in our DFT code, 7 runs (54 to 210 atoms): 64 to 453 s each on 16 vCPUs (AMD EPYC, Intel Xeon)."]}